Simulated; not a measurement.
{"property": "segregation of a dopant, solute or vacancy to a planar fault", "host": "WSi2", "host_structure": "C11b", "fault": "stacking fault on (1 1 0), with a shift of 1/4[1 -1 1]", "guest": "V on a site of W", "series": ["Guests on sites of W at the stacking fault on (1 1 0), with a shift of 1/4[1 -1 1] in C11b WSi2"], "definition": "A segregation energy is that of the cell with the guest at a site, less that with it at the reference, 12.5 Å from the fault's middle. A negative one means that the fault binds the guest.", "method": "r²SCAN, with plane waves and PAW, in a fixed periodic cell of 132 sites, in which the faults lie 25 Å apart and the guest 9.0 Å from its images. The learned potential PET-MAD, which knows no charge, relaxed 15 starts, with the guest or its neighbours pushed off each site. r²SCAN relaxed every atom, from each ideal site, keeping each start's symmetry. The plane waves faded out smoothly about a cutoff of 390 eV, with Gaussian smearing of 0.2 eV, and energies are taken to zero width. It was relaxed on 3×3×1 k-points, and its energy is on 8×8×2. The DFT code's search for lower electronic states ran on each final structure, on the coarser mesh, and included magnetic ones. PBEsol and RPBE repeated the main sites as single points on r²SCAN's structures, at 360 and 360 eV. The structures were scaled by 0.999 for PBEsol and 1.011 for RPBE, which brings the pure host to that functional's own volume. There is no spin–orbit coupling, and no vibration or temperature. Neighbours are listed out to 3.15 Å, or to 1.22 times the nearest one's distance if that is more.", "known_errors": "These segregation energies haven't been checked against measurements. Wider or longer cells, or denser k-meshes, moved the energies of ten substitutional solutes in nonmagnetic elemental metals by 0.005 eV (5%) on average, and at most by 0.02. Larger cells weren't tried in compounds. A search with three times the starts and no symmetry changed one of 13 cases drawn at random, none of them an interstitial, by over 0.01 eV. That was Ni in TiN, by 0.06, which can leave its site in several directions. A metal's expansion is an estimate, corrected by the finer mesh's stress and a guessed stiffness, and can differ by 0.05 Å from its relaxed structure's.", "segregation_energy_on_the_site_nearest_the_fault's_middle_eV": {"r2SCAN": -0.203, "PBEsol": -0.198, "RPBE": -0.187}, "agreement": "The methods agree on the sign. They span 0.016, or 8% of their mean size.", "sites": [{"height_ang": -1.12, "segregation_energy_eV": {"r2SCAN": -0.203, "PBEsol": -0.198, "RPBE": -0.187}, "r2SCAN": {"without_the_guest": {"neighbours_ang": "4 Si at 2.591, 2 Si at 2.602, 2 Si at 2.608, 2 Si at 2.636", "bader_charge_e": 0.06}, "neighbours_ang": "2 Si at 2.538, 4 Si at 2.552, 2 Si at 2.569, 2 Si at 2.601", "move_off_the_site_ang": 0.0, "bader_charge_e": 0.85, "segregation_on_the_coarser_mesh_eV": -0.217}}, {"height_ang": -3.37, "segregation_energy_eV": {"r2SCAN": -0.116, "PBEsol": -0.108, "RPBE": -0.11}, "r2SCAN": {"without_the_guest": {"neighbours_ang": "8 Si at 2.611, 2 Si at 2.616", "bader_charge_e": 0.1}, "neighbours_ang": "2 Si at 2.562, 4 Si at 2.570, 2 Si at 2.573, 2 Si at 2.580", "move_off_the_site_ang": 0.0, "bader_charge_e": 0.84, "segregation_on_the_coarser_mesh_eV": -0.125}}, {"height_ang": -5.64, "segregation_energy_eV": {"r2SCAN": -0.034}, "r2SCAN": {"without_the_guest": {"neighbours_ang": "2 Si at 2.604, 4 Si at 2.609, 4 Si at 2.617", "bader_charge_e": 0.08}, "neighbours_ang": "2 Si at 2.554, 6 Si at 2.568, 2 Si at 2.582", "move_off_the_site_ang": 0.0, "bader_charge_e": 0.84, "segregation_on_the_coarser_mesh_eV": -0.038}}, {"height_ang": -10.19, "segregation_energy_eV": {"r2SCAN": -0.002}, "r2SCAN": {"without_the_guest": {"neighbours_ang": "8 Si at 2.611, 2 Si at 2.613", "bader_charge_e": 0.08}, "neighbours_ang": "4 Si at 2.562, 4 Si at 2.570, 2 Si at 2.579", "move_off_the_site_ang": 0.0, "bader_charge_e": 0.84, "segregation_on_the_coarser_mesh_eV": -0.003}}, {"height_ang": 12.46, "role": "the reference", "stands_at_eV": 0.0, "r2SCAN": {"without_the_guest": {"neighbours_ang": "10 Si at 2.611", "bader_charge_e": 0.08}, "neighbours_ang": "4 Si at 2.562, 4 Si at 2.570, 2 Si at 2.579", "move_off_the_site_ang": 0.0, "bader_charge_e": 0.84}}], "relaxation_volume_at_the_reference_from_the_cell's_pressure_r2SCAN_ang3": -2.4, "clean_fault_r2SCAN": {"energy_mJ_per_m2": 518, "expansion_along_the_normal_ang": -0.06, "volume_for_each_site_ang3": 13.38}, "perfect_crystal_r2SCAN": {"space_group": "I4/mmm (139)", "unstrained_cell_to_which_the_indices_refer": {"a_ang": 3.211, "b_ang": 3.211, "c_ang": 7.804, "alpha": 90.0, "beta": 90.0, "gamma": 90.0}, "bulk_modulus_at_fixed_shape_and_sites_GPa": 237}, "structures_r2SCAN": {"about": "The atoms are those nearest the guest, in Å from it, with z along the fault's normal.", "cell_ang": [[9.029, 0.0, 0.0], [4.46, 7.85, 0.0], [-2.257, 0.0, 24.918]], "at_a_height_of_-1.12_ang": ["V 0.000 0.000 0.000", "Si 0.021 -1.299 2.181", "Si -0.021 1.299 2.180", "Si -2.194 -1.302 0.005", "Si 2.194 1.302 0.004", "Si 1.096 0.641 -2.215", "Si -1.096 -0.642 -2.215", "Si -0.003 -2.568 -0.001", "Si 0.003 2.569 -0.001", "Si -2.253 1.299 0.001", "Si 2.253 -1.299 0.002", "W -2.260 -0.001 2.235", "W 2.259 0.002 2.235", "W -1.144 1.964 -2.259", "W 1.143 -1.965 -2.259", "Si -2.257 2.606 2.220", "Si 2.257 -2.606 2.219", "Si 2.257 2.607 2.222", "Si -2.258 -2.607 2.221", "Si 1.117 3.274 -2.257", "Si -1.117 -3.275 -2.257", "Si -3.402 0.650 -2.254", "Si 3.402 -0.651 -2.254", "W 3.371 1.961 -2.252", "W -3.371 -1.963 -2.252", "W -0.028 3.924 2.230", "W 0.028 -3.924 2.230", "W 2.230 3.925 -0.003", "W -4.514 0.000 0.000", "W 0.000 0.000 -4.524"], "at_the_reference": ["V 0.000 0.000 0.000", "Si -1.098 -0.639 2.225", "Si -1.098 -0.639 -2.225", "Si 1.098 0.639 2.225", "Si 1.098 0.639 -2.225", "Si -0.024 2.570 0.000", "Si -2.222 1.290 0.000", "Si 2.222 -1.290 0.000", "Si 0.024 -2.570 0.000", "Si -2.229 -1.297 0.000", "Si 2.229 1.297 0.000", "W -1.145 1.967 2.278", "W -1.144 1.967 -2.278", "W 1.144 -1.967 2.278", "W 1.145 -1.967 -2.278", "Si -3.400 0.650 2.265", "Si 1.114 3.278 2.265", "Si -3.400 0.650 -2.265", "Si 1.114 3.277 -2.265", "Si -1.114 -3.277 2.265", "Si 3.400 -0.650 2.265", "Si -1.114 -3.278 -2.265", "Si 3.400 -0.650 -2.265", "W -3.370 -1.961 2.272", "W -3.370 -1.962 -2.272", "W 3.370 1.962 2.272", "W 3.370 1.961 -2.272", "W 2.230 3.925 0.000", "W 4.514 0.000 0.000", "W -2.284 3.925 0.000"]}, "run_times": ["r²SCAN relaxation of the perfect crystal, in the DFT code (3 atoms): 45 s on 8 vCPUs (AMD EPYC).", "a search of a boundary's structures on the learned potential PET-MAD (33 atoms): 40 s on 16 vCPUs (Intel Xeon).", "r²SCAN relaxation of a fault, with single points of it and of the perfect crystal, in the DFT code (33 atoms): 418 s on 16 vCPUs (AMD EPYC).", "a search of a guest's sites and forms on the learned potential PET-MAD (132 atoms): 34 s on 16 vCPUs (Intel Xeon).", "r²SCAN runs of the wide cell without a guest, in the DFT code, 2 runs (132 atoms): 252 to 439 s each on 16 vCPUs (AMD EPYC, Intel Xeon).", "r²SCAN relaxation and single point of a guest at one site, in the DFT code (132 atoms): 1,934 s on 32 vCPUs (Intel Xeon).", "r²SCAN relaxation and single point of a guest at one site, in the DFT code, 5 runs (132 atoms): 458 to 1,149 s each on 16 vCPUs (AMD EPYC, Intel Xeon, Intel Xeon 6975P-C).", "PBEsol search for the perfect crystal's volume, in the DFT code (3 atoms): 11 s on 8 vCPUs (AMD EPYC).", "PBEsol single points on r²SCAN's structures, in the DFT code, 3 runs (132 atoms): 321 to 358 s each on 16 vCPUs (AMD EPYC, Intel Xeon 6975P-C).", "RPBE search for the perfect crystal's volume, in the DFT code (3 atoms): 21 s on 8 vCPUs (AMD EPYC).", "RPBE single points on r²SCAN's structures, in the DFT code, 3 runs (132 atoms): 227 to 589 s each on 16 vCPUs (AMD EPYC, Intel Xeon, Intel Xeon 6975P-C)."]}